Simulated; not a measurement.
{"formula": "Ra2Ca2Sb2O", "space_group": "I4/mmm", "property": "band gap", "method": {"name": "HSE06, without phonons or spin–orbit coupling, but for the values that name the coupling", "program": "dft", "known_error": "In our tests on 150 semiconductors to which it gave 1 to 4 eV, HSE06 missed the measured gap by 0.3 eV on average, and was up to about 1 eV too narrow in ionic ones."}, "notes": ["The change that spin–orbit coupling makes to the gap is from HSE06 made self-consistent with it.", "In our tests on 16 gaps under 4 eV, HSE06 with the coupling was 0.2 eV narrower than measured on average, and it can be 1 eV narrower in an ionic crystal.", "Coordinates of k are in the reciprocal axes of the conventional cell.", "The remaining notes are on the crystal's structure and ground state.", "Nearly all the compounds of Ra from which the hull is built are copies of like elements' compounds, so a missing competing phase is likelier than usual."], "values": {"band_gap_eV": 1.0, "gap_type": "direct", "valence_top_at": "zone-boundary point k = (0, 0, 1)", "conduction_bottom_at": "zone-boundary point k = (0, 0, 1)", "least_direct_gap_eV": 1.0, "band_gap_with_spin_orbit_eV": 0.71, "least_direct_gap_with_spin_orbit_eV": 0.71}, "structure": {"cell": {"a": 4.946, "c": 18.036}, "sites": [["Ra", "4e", 0, 0, 0.1659], ["Ca", "4c", 0, 0.5, 0], ["Sb", "4e", 0, 0, 0.3773], ["O", "2a", 0, 0, 0]], "relaxed_in": "r²SCAN+rVV10", "starting_structure": "a guess, made by putting other elements into another crystal's structure, with its cell estimated from like compounds, by learned potentials and a fit to DFT's volumes"}, "ground_state": {"method": "r²SCAN+rVV10", "program": "dft", "energy_above_hull_meV_per_atom": 0, "band_gap_eV": 0.75, "band_gap_with_spin_orbit_eV": 0.49, "magnetic_order": "none"}, "run_times": {"this_property": ["HSE06 single point (7 atoms, 64 k-points): 12 s on 16 vCPUs (Intel Xeon).", "HSE06 single point with band energies (7 atoms, 25 k-points, bands at 1 k-point): 6 s on 16 vCPUs (Intel Xeon).", "HSE06+SOC single point with band energies (7 atoms, 25 k-points, bands at 1 k-point): 3.2 min on 32 vCPUs (Intel Xeon).", "Together these used 1.8 vCPU-hours."]}}